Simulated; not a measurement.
{"property": "nucleation of a metal on a surface: a small cluster, flat against heaped", "metal": "Ti", "atoms": 4, "substrate": "bare TiN(111), ending in Ti", "series": ["Ti clusters on bare TiN(111), ending in Ti, by the number of atoms", "Clusters of 4 atoms on bare TiN(111), ending in Ti, by the metal", "Clusters of 4 Ti atoms, by the substrate"], "slab": "The slab was cut from the bulk crystal, with 7 atomic layers, of which 4 are Ti. The lowest 3 are held at the bulk's places. A held layer of O covers its back. Its cell has 96 atoms. This slab's lowest state is magnetic in r²SCAN+rVV10, and more weakly so in RPBE, which wasn't checked against a measurement.", "method": "Plane-wave PAW DFT, with a dipole correction, a 3×3 k-mesh and 0.15 eV of Gaussian smearing, from which the energies are extrapolated to none. PBEsol (cutoff 510 eV) chose the structures. r²SCAN+rVV10 (570 eV) and RPBE (510 eV) relaxed those again wherever they give a value, with no wider search. All are on r²SCAN+rVV10's lattice. In the DFT code each final energy had a search for lower electronic states with collinear spins, which doesn't try every magnetic order. There is no spin–orbit, zero-point or thermal term, and no vibrations were calculated. The free atom is in each method's lowest state, which needn't be the real atom's.", "search": "The learned potentials PET-MAD-S v1.6.0 and PET-OMat-S v1.0.0 (with D3) and a third one relaxed 450 random, grown and altered starts, and any that split or came within 4.3 Å of its periodic image was dropped. PBEsol at 450 eV on a 2×2 k-mesh shifted off Γ began to relax 17 of their low structures, and went on with 4, of which 2 had the full settings. A potential also chose some of the relaxations' steps, but every structure here ends on DFT's own forces (at most 0.06 eV/Å, or 0.08 in the other relaxed methods).", "definitions": "A cluster is heaped if an atom sits on top of others, or stands over 1.2 Å above one and clearly further from the slab, so an upright one counts. Any other is called flat, and can be tilted, puckered or even three-dimensional. Either may be a saddle. One under which a bond of the slab has parted counts apart, as reacted. Reactions, alloying and defects weren't searched for. But for their difference, the energies are of the lower of flat and heaped, and a positive binding is a gain.", "known_errors": "This method missed our own marks against measurements. In r²SCAN+rVV10, dimers' binding on metals had a median error of 47% (0.09 eV; always guessing the measured median gives 34%), too strong in 6 of 14, with the right sign in 10 of 11 changes over 0.1 eV. Lone atoms' binding, nearly all on metals, had a median error of 26% (0.53 eV; always guessing the measured median gives 15%), too strong in 21 of 26, with the right sign in 48 of 62 changes over 0.1 eV. Whether the flat cluster of six is the lower gave the observed wetting in 50 of 59 pairs, and wrongly said 'wets' in 9 and 'does not wet' in 0, while guessing that metals alone are wetted gets 50. No nitride, silica or passivated face was among these. A search of twice the effort from another seed, on 25 random pairs of this sort, ended over 0.1 eV lower for 8 of 129 structures and as much higher for 1 (by at most 1.2 eV, or 11% of that one's binding against free atoms). It found 6 forms that the first hadn't, and missed 3. With a denser mesh (and a metal one layer thicker) or a wider sheet, the binding per atom of 12 clusters of four against free atoms moved by at most 0.09 eV (2%). Heaped less flat moved by at most 0.11 eV (10% of its mean size), but for one case whose new search missed the lowest heap, by 2.0 eV.", "doubts": ["Some of these results are doubtful; see the notes after them."], "energies_eV": {"heaped less flat, for the whole cluster (positive if flat is lower)": {"PBEsol": 1.79, "r²SCAN+rVV10": 2.27, "RPBE": 1.87}, "binding per atom, against lone adatoms": {"PBEsol": 0.5, "r²SCAN+rVV10": 0.17, "RPBE": 0.33}, "binding of the last atom, against a lone adatom": {"PBEsol": 0.78, "r²SCAN+rVV10": 0.35, "RPBE": 0.53}, "energy per atom over the bulk metal": {"PBEsol": 0.38, "r²SCAN+rVV10": 0.29, "RPBE": 0.29}, "binding per atom, against free atoms": {"PBEsol": 5.45, "r²SCAN+rVV10": 4.58, "RPBE": 4.53}, "binding against two clusters, of 2 and 2 atoms": {"PBEsol": 1.06, "r²SCAN+rVV10": 1.0, "RPBE": 1.1}}, "agreement_on_the_sign": {"heaped less flat, for the whole cluster (positive if flat is lower)": "all 3 methods agree", "binding per atom, against lone adatoms": "all 3 methods agree"}, "structures_in_PBEsol": {"surface_cell_ang": [[10.35, 0.0], [-5.17, 8.96]], "flat": {"shape": "planar", "raised_atoms": 0, "distances_between_neighbours_ang": [2.7, 2.76, 2.77, 2.77, 2.77], "each_atom's_nearest_in_the_slab_ang": ["Ti 2.71, Ti 2.76, Ti 2.85", "Ti 2.63, Ti 2.79, Ti 2.81", "Ti 2.71, Ti 2.75, Ti 2.86", "Ti 2.68, Ti 2.69, Ti 2.75"], "heights_over_the_clean_slab's_highest_atom_but_H_ang": [2.21, 2.16, 2.21, 2.13], "largest_move_of_a_slab_atom_but_H_ang": 0.08, "atoms'_Hirshfeld_moments_muB": [0.0, 0.9, 0.0, 0.1], "moment_of_the_cell_muB": 1.1, "work_function_eV": 3.25, "binding_within_the_cluster_lifted_off_and_frozen_eV": 8.5, "binding_of_that_frozen_cluster_to_the_slab_eV": 13.29, "distance_to_its_periodic_image_ang": 5.5, "atoms_from_its_middle_ang": ["Ti 1.17 0.67 0.03", "Ti -1.20 2.10 -0.02", "Ti -1.17 -0.67 0.03", "Ti 1.20 -2.09 -0.05"], "nearest_slab_atoms_ang": ["Ti -0.47 0.80 -2.18", "Ti 2.06 -0.67 -2.15", "Ti -0.47 -2.13 -2.15", "Ti 2.08 -3.62 -2.17", "Ti -0.50 3.74 -2.16", "Ti -3.01 2.30 -2.16", "Ti 2.04 2.27 -2.16", "Ti -3.01 -0.64 -2.16"]}, "heaped": {"shape": "three-dimensional", "raised_atoms": 1, "distances_between_neighbours_ang": [2.36, 2.36, 2.37, 3.27, 3.27, 3.27], "each_atom's_nearest_in_the_slab_ang": ["Ti 3.45", "Ti 2.37", "Ti 2.37", "Ti 2.37"], "heights_over_the_clean_slab's_highest_atom_but_H_ang": [3.49, 2.07, 2.07, 2.07], "largest_move_of_a_slab_atom_but_H_ang": 0.1, "bader_charge_e": -0.23, "atoms'_Hirshfeld_moments_muB": [0.0, 0.0, 0.0, 0.0], "moment_of_the_cell_muB": 0.1, "work_function_eV": 3.42, "binding_within_the_cluster_lifted_off_and_frozen_eV": 8.97, "binding_of_that_frozen_cluster_to_the_slab_eV": 11.03, "distance_to_its_periodic_image_ang": 7.1, "atoms_from_its_middle_ang": ["Ti 0.00 0.00 1.07", "Ti -0.07 -1.89 -0.36", "Ti -1.60 1.00 -0.35", "Ti 1.67 0.88 -0.36"], "nearest_slab_atoms_ang": ["Ti 0.01 -2.93 -2.48", "Ti 2.54 1.48 -2.48", "Ti -2.54 1.47 -2.48", "Ti 0.00 0.00 -2.39", "Ti -2.51 -1.45 -2.39", "Ti 2.51 -1.44 -2.39", "Ti 0.00 2.90 -2.39", "N 0.87 -1.48 -3.60", "N 0.85 1.50 -3.60", "N -1.72 -0.01 -3.60"]}}, "lone_adatom": {"binding_against_the_free_atom_eV": {"PBEsol": 4.95, "r²SCAN+rVV10": 4.42, "RPBE": 4.2}, "in_PBEsol": {"each_atom's_nearest_in_the_slab_ang": ["Ti 2.65, Ti 2.65, Ti 2.66"], "heights_over_the_clean_slab's_highest_atom_but_H_ang": [2.03], "largest_move_of_a_slab_atom_but_H_ang": 0.06, "bader_charge_e": -0.03, "atoms'_Hirshfeld_moments_muB": [1.6], "moment_of_the_cell_muB": -2.8, "work_function_eV": 3.92}}, "free_atom's_unpaired_electrons": {"PBEsol": 4.0, "r²SCAN+rVV10": 4.0, "RPBE": 3.7}, "bulk_metal_cohesive_energy_eV": {"PBEsol": 5.82, "r²SCAN+rVV10": 4.88, "RPBE": 4.81}, "clean_slab_in_PBEsol": {"work_function_eV": 4.6}, "other_runs": "Those of the lone adatom, the clean slab and the other references are in this pair's record of two atoms, and each smaller cluster's in its own.", "notes_on_the_results": {"doubts": ["Under the flat cluster of 3, the slab's own moment changed by -6 μB in PBEsol.", "Under the flat cluster, the slab's own moment changed by -7 μB in PBEsol.", "Under the heaped cluster, the slab's own moment changed by -7 μB in PBEsol.", "The program questioned the state or energy of the lone adatom in RPBE (unconfirmed_state).", "The clean slab is magnetic in PBEsol, r²SCAN+rVV10 and RPBE, which may be an artefact, and the energies there include whatever of that magnetism the metal quenches."]}, "run_times": ["relaxations with a learned potential, and not DFT, 5 runs (100 atoms): 1 to 20 s each on one shared H100.", "search for a cluster's structures on the learned potential PET-MAD-S v1.6.0 (100 atoms): 414 s on 8 vCPUs (Intel Xeon).", "search for a cluster's structures on the learned potential PET-OMat-S v1.0.0 (100 atoms): 370 s on 8 vCPUs (AMD EPYC).", "PBEsol points of a first look at a cluster, in the DFT code, 9 runs (100 atoms): 145 to 681 s each on 16 vCPUs (AMD EPYC, Intel Xeon).", "PBEsol points of a first look at a cluster (first steps chosen on PET-MAD-S v1.6.0, corrected to them), in the DFT code, 3 runs (100 atoms): 198 to 810 s each on 16 vCPUs (AMD EPYC, Intel Xeon).", "PBEsol points of a first look at a cluster (first steps chosen on PET-OMat-S v1.0.0, corrected to them), in the DFT code, 5 runs (100 atoms): 168 to 546 s each on 16 vCPUs (AMD EPYC, Intel Xeon).", "PBEsol points that relax a cluster (first steps chosen on PET-OMat-S v1.0.0, corrected to them), in the DFT code, 3 runs (100 atoms): 207 to 402 s each on 16 vCPUs (AMD EPYC, Intel Xeon).", "PBEsol points that relax a cluster, in the DFT code (100 atoms): 153 s on 16 vCPUs (AMD EPYC).", "PBEsol points that relax a cluster, with the search for lower states (first steps chosen on PET-OMat-S v1.0.0, corrected to them), in the DFT code, 2 runs (100 atoms): 1,026 to 1,476 s each on 32 vCPUs (Intel Xeon).", "r²SCAN+rVV10 points that relax a cluster, with the search for lower states (first steps chosen on PET-OMat-S v1.0.0, corrected to them), in the DFT code, 2 runs (100 atoms): 3,093 to 3,719 s each on 32 vCPUs (Intel Xeon).", "RPBE points that relax a cluster, with the search for lower states (first steps chosen on PET-OMat-S v1.0.0, corrected to them), in the DFT code, 2 runs (100 atoms): 603 to 744 s each on 32 vCPUs (AMD EPYC, Intel Xeon).", "PBEsol single points of a cluster lifted off its slab, with the search for lower states, in the DFT code, 2 runs (4 atoms): 55 to 88 s each on 8 vCPUs (AMD EPYC)."]}